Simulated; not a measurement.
{"series": "Local modes of B_Ga–F_N in wurtzite GaN, by charge", "what_changes": "the charge", "about": "These values are gathered from the members' own records, and the series may have further members that aren't given here. A pair of members is compared in the methods that have both. The methods disagree on it if two put it in opposite orders, each by more than any stated margin, and it's otherwise too close to tell if one is within that margin. Signs are counted likewise. A percentage is null where the mean size is within the margin. Agreement between methods doesn't show that they're right.", "quantities": [{"quantity": "the harmonic wavenumber of the highest local vibrational mode of the defect's light atoms and their neighbours, in cm⁻¹", "methods_and_checks": ["Plane-wave PAW DFT in VASP, by finite displacements, in cells of 64 to 224 sites. Each method relaxes the defect itself, on one fixed lattice. A mode counts as local only outside the host's phonon bands, so a defect with none may still vibrate faster than one whose mode lies in a gap between them. Another method's value is for the mode that is highest in r²SCAN, though it may not be that method's own highest. It's r²SCAN's value times their ratio, which may be from a smaller cell or fewer k-points. A small v is a vacancy. For modes of heavier atoms, r²SCAN passed a check against 45 measured lines in semiconductors, with none in an oxide. It found no mode for one. Its harmonic values of the rest were 2.0% off on average and 9% at worst, and its changes between defects in one host were 8% off, with the right sign in 269 of the 270 that were over 3%. HSE06 was about 2% off, and PBEsol and RPBE 3 to 4% too low."], "members": [{"member": "0", "note": "In r²SCAN it lies 25% above the host's phonon bands. The light atom with the largest share is B (79%), which is nearest to F at 1.44 Å and N at 1.61 Å.", "r²SCAN": 925.0, "HSE06": 967.0, "PBEsol": 905.0, "RPBE": 889.0}, {"member": "+2", "note": "In r²SCAN it lies 26% above the host's phonon bands. The light atom with the largest share is B (67%), which is nearest to N at 1.52 Å and N at 1.53 Å.", "r²SCAN": 934.0, "HSE06": 956.0, "PBEsol": 940.0, "RPBE": 957.0}], "agreement": {"margin": 10.0, "all methods": {"on_each_member's_sign": {"agree": 2, "disagree": 0}, "on_each_pair's_order": {"agree": 0, "disagree": 1}}, "HSE06 against r²SCAN": {"on_each_member's_sign": {"agree": 2, "disagree": 0}, "on_each_pair's_order": {"agree": 0, "disagree": 0, "too_close_to_tell": 1}, "mean_difference": 32.0, "mean_absolute_difference_as_percent_of_the_mean_size": 3.4, "mean_absolute_difference_in_changes_between_members_as_percent_of_their_mean_size": null}, "PBEsol against r²SCAN": {"on_each_member's_sign": {"agree": 2, "disagree": 0}, "on_each_pair's_order": {"agree": 0, "disagree": 0, "too_close_to_tell": 1}, "mean_difference": -7.0, "mean_absolute_difference_as_percent_of_the_mean_size": 1.4, "mean_absolute_difference_in_changes_between_members_as_percent_of_their_mean_size": null}, "RPBE against r²SCAN": {"on_each_member's_sign": {"agree": 2, "disagree": 0}, "on_each_pair's_order": {"agree": 0, "disagree": 0, "too_close_to_tell": 1}, "mean_difference": -6.5, "mean_absolute_difference_as_percent_of_the_mean_size": 3.2, "mean_absolute_difference_in_changes_between_members_as_percent_of_their_mean_size": null}}}]}